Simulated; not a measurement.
{"formula": "Sr10Si10O", "space_group": "Immm", "property": "plasma frequency and Fermi velocity", "method": {"name": "r²SCAN", "program": "The DFT code and BoltzTraP2 26.3.1", "known_error": "In our tests on 28 metals, its plasma frequencies missed the measured ones by 13% in the median and were mostly too high, most of all in the magnets Fe and FeSn, at 1.7 and 2.6 times the measured."}, "notes": ["BoltzTraP2 interpolated the bands from 476 irreducible k-points. The sums over the Fermi surface are at 300 K, without spin–orbit coupling. The plasma frequency is Drude's, unscreened. All electrons are taken to have one mean free path λ, which isn't calculated. Correlations that make electrons heavier are left out."], "values": {"plasma_frequency_eV": 1.65, "rms_fermi_velocity_1e5_m_per_s": 3.15, "resistivity_times_mean_free_path_1e-16_ohm_m2": 59.8, "lowest_plasma_frequency_eV": 1.02, "highest_plasma_frequency_eV": 2.29, "resistivity_times_mean_free_path_along_best_axis_1e-16_ohm_m2": 32.8, "resistivity_times_mean_free_path_along_worst_axis_1e-16_ohm_m2": 135}, "structure": {"cell": {"a": 4.837, "b": 12.883, "c": 17.867}, "sites": [["Sr", "2a", 0, 0, 0], ["Sr", "2c", 0.5, 0.5, 0], ["Sr", "4g", 0, 0.3022, 0], ["Sr", "4j", 0.5, 0, 0.3472], ["Sr", "8l", 0, 0.1641, 0.1895], ["Si", "4j", 0.5, 0, 0.1411], ["Si", "8l", 0, 0.1831, 0.3691], ["Si", "8l", 0, 0.3442, 0.4327], ["O", "2d", 0.5, 0, 0.5]], "relaxed_in": "r²SCAN", "starting_structure": "a guess, made by putting other elements into another crystal's structure, and relaxing or resizing it with learned potentials"}, "ground_state": {"method": "r²SCAN", "program": "dft", "energy_above_hull_meV_per_atom": 3, "magnetic_order": "none"}, "notes_on_the_results": {"notes": ["The plasma frequency is 2.29 eV along a, 1.36 along b and 1.02 along c, with a root mean square of 1.65. On their own k-mesh, these sums have 0.28 states per eV and atom at the Fermi level.", "The resistivity times λ is 32.8 × 10⁻¹⁶ Ω m² along a, 81.6 along b and 135 along c, with a harmonic mean of 59.8."]}, "run_times": {"this_property": ["r²SCAN single point with band energies, 7 runs (21 atoms, 81 k-points): from 12 s (bands at 31 k-points) to 38 s (bands at 476 k-points) on 16 vCPUs (AMD EPYC), summing to 3.2 min.", "BoltzTraP2, band interpolation and Boltzmann transport, 4 runs (21 atoms, 7 bands): from 3 s (31 irreducible k-points) to 4 s (476 irreducible k-points) on 4 vCPUs (AMD EPYC), summing to 13 s.", "Together these used 52 vCPU-minutes."]}}